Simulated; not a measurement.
{"property": "segregation of a dopant, solute or vacancy to a planar fault", "host": "BN", "host_structure": "zinc-blende", "fault": "coherent twin boundary on (1 1 1)", "guest": "Fe on a site of B, neutral", "series": ["Guests on sites of B at the coherent twin boundary on (1 1 1) in zinc-blende BN"], "definition": "A segregation energy is that of the cell with the guest at a site, less that with it at the reference, 7.6 Å from the fault's middle. A negative one means that the fault binds the guest. The twin is a rotated one, which keeps the crystal's polarity. The record is for this charge alone, which needn't be the stable one.", "method": "r²SCAN, with plane waves and PAW, in a fixed periodic cell of 384 sites, in which the faults lie 17 Å apart and the guest 8.8 Å from its images. The learned potential PET-MAD, which knows no charge, relaxed 24 starts, with the guest or its neighbours pushed off each site. r²SCAN relaxed every atom, from each ideal site, shaken and without symmetry. The plane waves faded out smoothly about a cutoff of 510 eV, with Gaussian smearing of 0.01 eV, and energies are taken to zero width. The k-mesh was 3×3×1, shifted off Γ. The DFT code's search for lower electronic states ran on each final structure, and included magnetic ones. HSE06 and PBEsol repeated the main sites as single points on r²SCAN's structures, at 480 and 480 eV. The structures were scaled by 0.999 for PBEsol, which brings the pure host to that functional's own volume. There is no spin–orbit coupling, and no vibration or temperature. Neighbours are listed out to 1.91 Å, or to 1.22 times the nearest one's distance if that is more. Each site that had ended in a low spin was relaxed again, from a moment of 5 μB and with the guest's bonds lengthened.", "known_errors": "No segregation energy has been checked against a measurement. Wider or longer cells moved ten guests' energies by 0.003 eV (3%) on average, and at most by 0.019. A search with about three times the starts, and harder shakes, changed one of 32 cases drawn at random by over 0.01 eV: an interstitial H, by 0.08. None of those guests had a lone pair.", "doubts": ["Some of these results are doubtful; see the notes after them."], "segregation_energy_on_the_site_nearest_the_fault's_middle_eV": {"r2SCAN": -0.115, "HSE06": -0.115, "PBEsol": -0.065}, "agreement": "The methods agree on the sign. They span 0.05, or 51% of their mean size.", "lowest_site_near_the_fault": {"height_ang": 1.31, "segregation_energy_eV": {"r2SCAN": -0.181, "HSE06": -0.196, "PBEsol": -0.095}}, "sites": [{"height_ang": -0.79, "segregation_energy_eV": {"r2SCAN": -0.115, "HSE06": -0.115, "PBEsol": -0.065}, "r2SCAN": {"without_the_guest": {"stacking": "hexagonal", "neighbours_ang": "3 N at 1.564, 1 N at 1.576", "bader_charge_e": 2.26}, "neighbours_ang": "1 N at 1.806, 3 N at 1.812", "move_off_the_site_ang": 0.02, "bader_charge_e": 1.5, "moment_muB": 3.68, "gap_on_a_mesh_that_misses_the_band_edges_eV": 1.64}}, {"height_ang": 1.31, "segregation_energy_eV": {"r2SCAN": -0.181, "HSE06": -0.196, "PBEsol": -0.095}, "r2SCAN": {"without_the_guest": {"stacking": "cubic", "neighbours_ang": "4 N at 1.564", "bader_charge_e": 2.27}, "neighbours_ang": "4 N at 1.818", "move_off_the_site_ang": 0.01, "bader_charge_e": 1.52, "moment_muB": 3.7, "gap_on_a_mesh_that_misses_the_band_edges_eV": 1.67}}, {"height_ang": -2.88, "segregation_energy_eV": {"r2SCAN": 0.027}, "r2SCAN": {"without_the_guest": {"stacking": "cubic", "neighbours_ang": "4 N at 1.563", "bader_charge_e": 2.26}, "neighbours_ang": "4 N at 1.807", "move_off_the_site_ang": 0.0, "bader_charge_e": 1.5, "moment_muB": 3.67, "gap_on_a_mesh_that_misses_the_band_edges_eV": 1.63}}, {"height_ang": 3.39, "segregation_energy_eV": {"r2SCAN": 0.002}, "r2SCAN": {"without_the_guest": {"stacking": "cubic", "neighbours_ang": "4 N at 1.563", "bader_charge_e": 2.26}, "neighbours_ang": "4 N at 1.809", "move_off_the_site_ang": 0.01, "bader_charge_e": 1.5, "moment_muB": 3.67, "gap_on_a_mesh_that_misses_the_band_edges_eV": 1.64}}, {"height_ang": -7.04, "segregation_energy_eV": {"r2SCAN": 0.0}, "r2SCAN": {"without_the_guest": {"stacking": "cubic", "neighbours_ang": "4 N at 1.563", "bader_charge_e": 2.26}, "neighbours_ang": "4 N at 1.808", "move_off_the_site_ang": 0.01, "bader_charge_e": 1.5, "moment_muB": 3.67, "gap_on_a_mesh_that_misses_the_band_edges_eV": 1.64}}, {"height_ang": 7.56, "role": "the reference", "stands_at_eV": 0.0, "r2SCAN": {"without_the_guest": {"stacking": "cubic", "neighbours_ang": "4 N at 1.563", "bader_charge_e": 2.26}, "neighbours_ang": "4 N at 1.808", "move_off_the_site_ang": 0.01, "bader_charge_e": 1.5, "moment_muB": 3.67, "gap_on_a_mesh_that_misses_the_band_edges_eV": 1.64}}], "change_in_the_fault's_energy_for_each_percent_of_those_sites_mJ_per_m2": {"about": "It's an estimate for dilute guests spread at random, with no segregation. One part sums the energies on the 4 atomic planes of B nearest the fault, and is uncertain by about 0.6, from the reference alone. The other is from the fault's own stress, as each per cent changes the lattice by +0.289%, taken as alike along all axes.", "r2SCAN": -3.5, "its_parts": {"from_the_sites": -7.6, "from_the_lattice": 4.1}}, "relaxation_volume_at_the_reference_from_the_cell's_pressure_r2SCAN_ang3": 10.2, "clean_fault_r2SCAN": {"energy_mJ_per_m2": 93.8, "expansion_along_the_normal_ang": 0.019, "volume_for_each_site_ang3": 5.89}, "perfect_crystal_r2SCAN": {"space_group": "F-43m (216)", "unstrained_cell_to_which_the_indices_refer": {"a_ang": 3.61, "b_ang": 3.61, "c_ang": 3.61, "alpha": 90.0, "beta": 90.0, "gamma": 90.0}, "bulk_modulus_at_fixed_shape_and_sites_GPa": 391, "unstrained_gap_eV": 5.0}, "structures_r2SCAN": {"about": "The atoms are those nearest the guest, in Å from it, with z along the fault's normal.", "cell_ang": [[7.657, -4.421, 0.0], [0.0, 8.842, 0.0], [0.0, 0.0, 33.382]], "at_a_height_of_-0.79_ang": ["Fe 0.000 0.000 0.000", "N 0.000 0.000 1.806", "N -1.470 0.849 -0.634", "N 0.000 -1.697 -0.634", "N 1.470 0.849 -0.634", "B 1.318 2.240 -0.035", "B 2.599 0.022 -0.035", "B -1.280 -2.262 -0.035", "B 1.281 -2.262 -0.035", "B -2.599 0.022 -0.035", "B -1.318 2.240 -0.035", "B -1.292 0.746 2.143", "B 0.000 -1.491 2.143", "B 1.292 0.746 2.143", "B -1.314 0.758 -2.150", "B 0.000 -1.517 -2.150", "B 1.314 0.758 -2.150"], "at_the_reference": ["Fe 0.000 0.000 0.000", "N 0.000 0.000 1.808", "N 1.471 0.849 -0.620", "N 0.000 -1.699 -0.620", "N -1.471 0.849 -0.620", "B 1.315 2.242 -0.024", "B 2.599 0.018 -0.024", "B -1.284 -2.260 -0.024", "B 1.284 -2.260 -0.024", "B -2.599 0.018 -0.024", "B -1.315 2.242 -0.024", "B -1.289 -0.744 2.136", "B 1.289 -0.744 2.136", "B 0.000 1.488 2.136", "B 1.314 0.759 -2.137", "B 0.000 -1.518 -2.137", "B -1.314 0.759 -2.137"]}, "notes_on_the_results": {"doubts": ["In PBEsol the largest moments at the main sites are 0.7, 0.71 and 0.71 μB, unlike r²SCAN's, so its energies are of another magnetic state."]}, "run_times": ["r²SCAN relaxation of the perfect crystal, in the DFT code (2 atoms): 6 s on 8 vCPUs (AMD EPYC).", "r²SCAN relaxation of a fault, with single points of it and of the perfect crystal, in the DFT code (32 atoms): 139 s on 16 vCPUs (Intel Xeon).", "a search of a guest's sites and forms on the learned potential PET-MAD (384 atoms): 322 s on 16 vCPUs (Intel Xeon).", "r²SCAN runs of the wide cell without a guest, in the DFT code, 2 runs (384 atoms): 60 to 224 s each on 16 vCPUs (AMD EPYC, Intel Xeon).", "r²SCAN relaxation and single point of a guest at one site, in the DFT code, 8 runs (384 atoms): 1,016 to 5,211 s each on 16 vCPUs (AMD EPYC, Intel Xeon).", "HSE06 single points on r²SCAN's structures, in the DFT code (384 atoms): 6,109 s on 32 vCPUs (AMD EPYC).", "PBEsol search for the perfect crystal's volume, in the DFT code (2 atoms): 4 s on 8 vCPUs (AMD EPYC).", "PBEsol single points on r²SCAN's structures, in the DFT code, 3 runs (384 atoms): 754 to 1,872 s each on 16 vCPUs (AMD EPYC, AMD EPYC 9755)."]}